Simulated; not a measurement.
{"formula": "TeAt3", "space_group": "C2/m", "property": "orbital make-up of the electronic states", "method": {"name": "r²SCAN+rVV10, with Löwdin's projections of the states", "program": "our DFT code", "known_error": "In our tests on 61 crystals, our DFT code and VASP agreed within 0.05 eV on a centre and 1 point on a share nine times in ten, but another choice of orbitals often changes a share by 10 to 60% of itself, and typically moves a centre by 0.1 eV, or by 0.3 for an early metal's d and 0.7 for a metal's p."}, "notes": ["Our DFT code projects the states on free atoms' orbitals, made orthogonal by Löwdin's method, and our own script averages over energy, so counts and shares are approximate.", "A shell's centre is the mean energy of the middle 80% of its filled states, over all its element's atoms, and its marks are the means around their 10% and 90% points. Its count includes its share of the bonds, so a formally empty shell has one too.", "Energies are from the valence-band top, and states are counted down to −17 eV. A shell may have gaps between its marks, so its centre is a mean and needn't be a level. Weight in a distant band can pull a mark far out, and the centre too.", "The shares of the highest filled and the lowest empty state are means over any states that are degenerate with them. Those within 0.3 eV can differ, since a flatter band nearby can outweigh that state.", "The rest of the states lies in shells that aren't named, such as most elements' outer s, or in no orbital, as between the atoms.", "These states are calculated without spin–orbit coupling, which would split At 6p and Te 5p, and could mix or swap the make-up of the band edges.", "The remaining notes are on the crystal's structure and ground state.", "Nearly all the compounds of At from which the hull is built are copies of like elements' compounds, so a missing competing phase is likelier than usual.", "Spin–orbit coupling, left out unless a result names it, is strong in At. In our r²SCAN tests it raised four astatides' formation energies by 0.2 eV per At atom, lowered KAtF₄'s by as much, and narrowed the astatides' gaps by up to 0.9 eV.", "The ground state's two gaps alone don't show whether spin–orbit coupling has inverted the bands.", "Without spin–orbit coupling, a narrow gap in r²SCAN+rVV10 of a compound of Sb, Te, Hg or Tl can be too wide as well as too narrow.", "With spin–orbit coupling a gap in r²SCAN+rVV10 is usually too narrow, unless the bands are inverted, so it needn't be nearer the real one than the gap without."], "structure": {"cell": {"a": 16.142, "b": 10.073, "c": 4.632, "beta": 99.56}, "sites": [["Te", "4i", 0.0857, 0, 0.1295], ["At", "4i", 0.3111, 0, 0.4806], ["At", "8j", 0.1254, 0.2386, 0.8135]], "relaxed_in": "r²SCAN+rVV10", "starting_structure": "a guess, made by putting other elements into another crystal's structure, with its cell estimated from like compounds, by learned potentials and a fit to DFT's volumes"}, "values": {"filled_shells": {"Te 5s": {"electrons_per_atom": 1.9, "centre_eV": -11.29, "lower_mark_eV": -13.4, "upper_mark_eV": -7.4}, "Te 5p": {"electrons_per_atom": 3.8, "centre_eV": -3.22, "lower_mark_eV": -6.0, "upper_mark_eV": -0.8}, "At 6p": {"electrons_per_atom": 5.0, "centre_eV": -2.0, "lower_mark_eV": -4.3, "upper_mark_eV": -0.6}}, "shares_within_0.3_eV_of_the_valence_band_top_percent": {"At 6p": 81, "Te 5p": 16, "Te 5s": 2, "the rest": 2}, "shares_within_0.3_eV_of_the_conduction_band_bottom_percent": {"At 6p": 62, "Te 5p": 32, "Te 5s": 3, "the rest": 4}, "shares_of_the_highest_filled_state_percent": {"At 6p": 85, "Te 5p": 12, "Te 5s": 2, "the rest": 1}, "shares_of_the_lowest_empty_state_percent": {"At 6p": 65, "Te 5p": 27, "Te 5s": 4, "the rest": 4}}, "ground_state": {"method": "r²SCAN+rVV10", "program": "our DFT code", "energy_above_hull_meV_per_atom": 0, "magnetic_order": "none"}, "notes_on_the_results": {"notes": ["The remaining notes are on the crystal's structure and ground state.", "The crystal's relaxation began in space group Cm with 8 atoms in the primitive cell, and ended within 0.03 Å of the higher symmetry of space group C2/m."]}, "run_times": {"this_property": ["Our DFT code, r²SCAN+rVV10 single point with density of states (8 atoms, 54 k-points, 588-point k-mesh for the density of states): 31 s on 16 vCPUs (AMD EPYC)."]}}